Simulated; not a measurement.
{"formula": "Cs2KGdBr6", "space_group": "Fm-3m", "property": "orbital make-up of the electronic states", "method": {"name": "r²SCAN+rVV10, with Löwdin's projections of the states", "program": "our DFT code", "known_error": "In our tests on 61 crystals, our DFT code and VASP agreed within 0.05 eV on a centre and 1 point on a share nine times in ten, but another choice of orbitals often changes a share by 10 to 60% of itself, and typically moves a centre by 0.1 eV, or by 0.3 for an early metal's d and 0.7 for a metal's p."}, "notes": ["Our DFT code projects the states on free atoms' orbitals, made orthogonal by Löwdin's method, and our own script averages over energy, so counts and shares are approximate.", "A shell's centre is the mean energy of the middle 80% of its filled states, over all its element's atoms, and its marks are the means around their 10% and 90% points. Its count includes its share of the bonds, so a formally empty shell has one too.", "r²SCAN puts Gd's filled 4f states about 3 eV too high, and its empty ones too low.", "Energies are from the valence-band top, and states are counted down to −12 eV, or −17 for Cs 5p, K 3p, Gd 5d and Br 4p. A shell may have gaps between its marks, so its centre is a mean and needn't be a level. Weight in a distant band can pull a mark far out, and the centre too.", "The shares of the highest filled and the lowest empty state are means over any states that are degenerate with them. Those within 0.3 eV can differ, since a flatter band nearby can outweigh that state.", "The rest of the states lies in shells that aren't named, such as most elements' outer s, or in no orbital, as between the atoms. Most metals' empty p shells aren't projected on, so their neighbours' counts and shares take in part of that weight.", "The empty d shell of Cs isn't projected on, so the other atoms' shares take in part of that weight.", "The d shell of Gd is wide enough to take in part of the neighbours' states, so its weight in the filled states can be too high.", "These states are calculated without spin–orbit coupling, which would split Br 4p, Cs 5p and Gd 4f.", "The remaining notes are on the crystal's structure and ground state.", "The gap of a halide in r²SCAN+rVV10 is typically 25 to 35% too narrow, by our tests.", "r²SCAN+rVV10 can choose the wrong magnetic order, or give one to a crystal that really has none."], "caution": "The crystal's structure or ground state is in some doubt; see the notes after the results.", "values": {"filled_shells": {"Cs 5p": {"electrons_per_atom": 6.0, "centre_eV": -6.75, "lower_mark_eV": -6.8, "upper_mark_eV": -6.7}, "K 3p": {"electrons_per_atom": 6.0, "centre_eV": -11.37, "lower_mark_eV": -11.7, "upper_mark_eV": -11.3}, "Gd 5d": {"electrons_per_atom": 1.8, "centre_eV": null, "lower_mark_eV": null, "upper_mark_eV": -1.3}, "Gd 4f": {"electrons_per_atom": 7.1, "centre_eV": -3.33, "lower_mark_eV": -3.4, "upper_mark_eV": -3.3}, "Br 4p": {"electrons_per_atom": 5.6, "centre_eV": -0.93, "lower_mark_eV": -1.8, "upper_mark_eV": -0.2}}, "shares_within_0.3_eV_of_the_valence_band_top_percent": {"Br 4p": 99, "the rest": 1}, "shares_within_0.3_eV_of_the_conduction_band_bottom_percent": {"Gd 4f": 98, "Br 4p": 1, "the rest": 1}, "shares_of_the_highest_filled_state_percent": {"Br 4p": 100}, "shares_of_the_lowest_empty_state_percent": {"Gd 4f": 99, "the rest": 1}, "other_spins_edge_below_the_valence_band_top_eV": 0.0, "other_spins_edge_above_the_conduction_band_bottom_eV": 0.91, "top_and_bottom_have_opposite_spins": true}, "structure": {"cell": {"a": 11.69}, "sites": [["Cs", "8c", 0.25, 0.25, 0.25], ["K", "4a", 0, 0, 0], ["Gd", "4b", 0.5, 0.5, 0.5], ["Br", "24e", 0.2612, 0, 0]], "relaxed_in": "r²SCAN+rVV10", "starting_structure": "a guess, made by putting other elements into another crystal's structure, and relaxing or resizing it with learned potentials"}, "ground_state": {"method": "r²SCAN+rVV10", "program": "our DFT code", "energy_above_hull_meV_per_atom": 26, "magnetic_order": "ferromagnetic", "kind_of_order_is_decided_in_this_method": false}, "repeats": [{"of": "the analysis of the shells", "report": ["Where the record gives no value, any figure that this repeat has for it isn't a value either.", "Our own script projected VASP's r²SCAN+rVV10 states of our DFT code's structure on free atoms' orbitals, made orthogonal by Löwdin's method, so counts and shares are approximate.", "Filled states per atom, of the shells that this analysis covers, with their centre, and in brackets their mean energies around the 10% and the 90% mark: Cs 5p, 6.0 electrons at −6.74 eV (−6.78 to −6.71); K 3p, 6.0 electrons at −11.39 eV (−11.77 to −11.36); Gd 5d, 1.7 electrons at −2.71 eV (−13.12 to −1.26); Gd 4f, 7.1 electrons at −3.49 eV (−3.54 to −3.46); Br 4p, 5.6 electrons at −0.93 eV (−1.77 to −0.22).", "Energies are from the valence-band top, and states are counted down to −12 eV, or −17 for Cs 5p, K 3p, Gd 5d and Br 4p. A shell may have gaps between its marks, and a little weight in a distant band can pull either one far out. The d shell of Gd is wide enough to take in part of its neighbours' states, so its count can be too high.", "The highest energy at which Cs 5p holds most of the states is −6.70 eV, and the next band begins 3.15 eV above that. The highest energy at which K 3p holds most of the states is −11.35 eV, and the next band begins 4.55 eV above that."]}, {"of": "the analysis of the band edges", "report": ["Where the record gives no value, any figure that this repeat has for it isn't a value either.", "Our own script projected VASP's r²SCAN+rVV10 states of our DFT code's structure on free atoms' orbitals, made orthogonal by Löwdin's method, so counts and shares are approximate.", "States within 0.3 eV of the valence-band top: 99% Br 4p. The highest filled state itself is 100% Br 4p.", "States within 0.3 eV of the conduction-band bottom: 98% Gd 4f and 1% Br 4p. The lowest empty state itself is 99% Gd 4f.", "The analysis covers only Gd 5d, Gd 4f and Br 4p, so any other shell, such as the s of Cs, K and Gd, counts among the other orbitals, however large its part.", "The other spin's edge lies 0.00 eV below the top and 1.11 eV above the bottom. The top and the bottom have opposite spins."]}], "notes_on_the_results": {"notes": ["Part of Gd 5d lies far down, among the s bands, which pull its lower mark down to −13.1 eV, and can pull its centre too, which comes out at −2.73 eV, so neither is given as a value.", "The highest energy at which Cs 5p holds most of the states is −6.69 eV, and the next band begins 3.30 eV above that. The highest energy at which K 3p holds most of the states is −11.34 eV, and the next band begins 4.55 eV above that.", "The remaining notes are on the crystal's structure and ground state.", "The magnetic order is undecided, since the lowest states are too close to rank with confidence. The spins lie 8.3 Å or more apart and hardly couple, so they would be paramagnetic at all but the lowest temperatures."]}, "run_times": {"this_property": ["Our DFT code, r²SCAN+rVV10 single point with density of states (10 atoms, 4×4×4 k-mesh, 9×9×9 k-mesh for the density of states, spin-polarised): 18 s on 16 vCPUs (AMD EPYC)."]}}